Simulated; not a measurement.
{"material": "P6₄22 TaSi₂(0001) on R-3m MgB₉N(0001)", "family": "metals on semiconductors and insulators", "design": {"substrate": "MgB9N", "film": "TaSi2", "fit": 1}, "method": "One abrupt interface between two stoichiometric slabs in vacuum, at 0 K, with the film strained to the substrate. Indices are on the axes of each space group's standard setting. Each crystal was relaxed beforehand in r²SCAN+rVV10 in VASP. The learned potential PET-MAD ranked its faces and endings, and with D3 chose the arrangement, and but for magnetic metals and some other magnets set the film's thinning and inner displacements and each slab's far face, which DFT holds as they are. r²SCAN+rVV10 in our DFT code (PAW, 480 eV, dipole correction) relaxed up to 6 Å on each side of the interface, and the same atoms of each slab alone, for up to three pairs of endings. The values are those of the pair with the highest work of separation less the cost of its two cuts, which is the potential's less what the bare slabs gain in DFT. Band edges are those of the unstrained bulk crystals in HSE06, plus any spin–orbit shift from r²SCAN in VASP, lined up by the atoms' potentials in each slab's middle, and followed to the interface along any field there.", "check_against_measurements": {"summary": "The barriers were compared with published measurements on 249 pairs, whatever face was measured and with a pair's two barriers related by its measured gap, and were 0.45 eV off for electrons and 0.53 for holes (root mean square), with the largest misses on wide gaps. Their differences between two substrates under one metal beat predicting none, though for electrons only narrowly without the gaps of over 5 eV, but those between two metals on one substrate didn't: they were 0.44 eV off against 0.38, though 70% of those measured at 0.2 eV or more had the right sign. The works were compared with those of 62 pairs, mostly from liquid drops on ceramics or glass and then raised by 28% (the median by which the solid metals' calculated surface energies exceed their liquids' measured surface tensions), and were 0.76 J/m² too high on average, most of all on nitrides, SiC and diamond, and their differences were worse than predicting none (1.04 against 0.54 J/m²). The dipole is unchecked. Where two metals' barriers were calculated to differ by 0.65 eV or more, the measured difference was typically a third of that, so a ranking of metals is the calculation's, and may not hold in real contacts. The 25 electron barriers that were calculated at 0.6 eV or less, with 1.5 eV or more for holes, were 0.5 eV too low on average. About a fifth of the library was added after this comparison: most of its magnets, ordered alloys and semimetals, every crystal of over 24 atoms, and those with Pr, Nd or a noble gas. Eleven electron barriers with those metals, seven of them Cr's, were then 0.77 eV off, or 0.43 without Cr on BN, which was 2.2 eV too low. Three more were stopped unfinished.", "properties": {"electron barrier": {"bar": "missed, with an error in a change of substrate of 0.63 eV, against a bar of 0.40 and 1.31 for predicting no change", "least_change_taken_as_resolved": "0.65 eV"}, "hole barrier": {"bar": "missed, with an error in a change of substrate of 0.80 eV, against a bar of 0.40 and 1.71 for predicting no change", "least_change_taken_as_resolved": "0.8 eV"}}, "failed": {"a barrier's change between two metals on one substrate": "an error of 0.44 eV, against a bar of 0.40 and 0.38 for predicting no change", "work of separation": "an error in a change of 1.04 J/m², against a bar of 0.45 and 0.54 for predicting no change"}}, "known_limit": "Against measurements of liquid metals on crystals with a gap, this method's works of separation did worse than predicting no change. They are those of ideal, clean faces, and can be many times the measured ones, above all on diamond, SiC and nitrides. Our DFT code often warns that a k-mesh, which is shifted off Γ, lacks the crystal's symmetry. For 107 bulk crystals with that warning, the HSE06 gaps were within 0.1 eV of VASP's. Its effect on the slabs is untested.", "warnings": ["Nothing tests how far the two crystals would react in time, or whether this interface could be grown. Other faces, endings or oxygen contents can give very different values."], "caution": "Some of these results are doubtful; see the notes after them.", "substrate": {"formula": "MgB9N", "space_group": "R-3m", "lattice_lengths_A": [5.476, 5.476, 19.963], "face": "(0001)", "cells_in_the_ending": 1, "outer_planes_before_relaxing": "MgB₃, B₃ at 1.4 Å, N at 2.1 Å, B₃ at 2.4 Å", "on_the_relaxed_bare_face": "each element's outermost atom lies at a depth of 0.0 Å for B, 0.1 Å for Mg and 2.2 Å for N", "hse06_gap_eV": 2.35, "r2scan_rvv10_gap_without_spin_orbit_coupling_eV": 1.86, "spin_orbit_coupling_included": false, "bare_ionisation_energy_eV": 5.35, "bare_electron_affinity_eV": 3.0}, "film": {"formula": "TaSi2", "space_group": "P6_422", "lattice_lengths_A": [4.767, 4.767, 6.553], "face": "(0001)", "cells_in_the_ending": 1, "outer_planes_before_relaxing": "TaSi₂, TaSi₂ at 2.2 Å", "on_the_relaxed_bare_face": "each element's outermost atom lies at a depth of 0.0 Å for Si and 0.2 Å for Ta", "note": "The lattice lengths are the unstrained crystal's, and the bare levels the strained film's.", "bare_work_function_eV": 4.21}, "fit": "4 cells of TaSi₂(0001) on 3 of MgB₉N(0001), with [2-1-10] along [10-10], in 77.9 Å² and 270 atoms; the film is strained by −0.5% and −0.5% in the plane and +0.4% along its normal", "values": {"electron_barrier_eV": 1.26, "hole_barrier_eV": 1.09, "work_of_separation_J_per_m2": 3.39, "shortest_distance_across_A": 2.16, "interface_dipole_eV": -0.05}, "standard_errors": {}, "definitions": {"electron_barrier_eV": "The substrate's conduction edge less the Fermi level.", "hole_barrier_eV": "The Fermi level less the substrate's valence edge.", "work_of_separation_J_per_m2": "The energy to part the interface into two relaxed slabs, with the film still strained.", "shortest_distance_across_A": "The shortest distance between an atom of the substrate and one of the film.", "interface_dipole_eV": "How far joining raises the film's levels against the substrate's, from where a common vacuum level puts them."}, "search": ["the learned potential PET-MAD, with D3's dispersion, relaxed 32 placings, and has a work of separation of 3.52 J/m² for this one", "MgB₉N ends, before relaxing and in one cell of its face, in MgB₃, B₃ at 1.4 Å, N at 2.1 Å, B₃ at 2.4 Å", "TaSi₂ ends, before relaxing and in one cell of its face, in TaSi₂, TaSi₂ at 2.2 Å", "TaSi₂ is chiral, and the search may have laid it in either hand"], "other_endings": [], "bonding": "shortest distance across 2.16 Å (Si–B, the film's atom first); contacts within 1.17 times their covalent radii and 0.7 Å of both atoms' shortest: Si–B 15.4 per nm² at 2.16–2.26 Å, Ta–B 11.6 per nm² at 2.44–2.78 Å, Si–Mg 7.7 per nm² at 2.61–2.75 Å, Ta–Mg 3.9 per nm² at 2.70–2.72 Å", "structure": {"cell_A": [[0.0, 9.484, 0.0], [-8.214, -4.742, 0.0], [0.0, 0.0, 44.8]], "symbols": "Mg B B B B B B N B B B B B B N B B B B B B Mg Mg B B B B B B N B B B B B B N B B B B B B Mg Mg B B B B B B N B B B B B B N B B B B B B Mg Mg B B B B B B N B B B B B B N B B B B B B Mg Mg B B B B B B N B B B B B B N B B B B B B Mg Mg B B B B B B N B B B B B B N B B B B B B Mg Mg B B B B B B N B B B B B B N B B B B B B Mg Mg B B B B B B N B B B B B B N B B B B B B Mg Mg B B B B B B N B B B B B B N B B B B B B Mg Ta Si Si Ta Si Si Ta Si Si Ta Si Si Ta Si Si Ta Si Si Ta Si Si Ta Si Si Ta Si Si Ta Si Si Ta Si Si Ta Si Si Ta Si Si Ta Si Si Ta Si Si Ta Si Si Ta Si Si Ta Si Si Ta Si Si Ta Si Si Ta Si Si Ta Si Si Ta Si Si Ta Si Si", "substrate_atoms": 198, "positions_from_the_learned_potential_A": [[-2.76, 4.75, 6.66], [-1.93, 2.05, 6.76], [-3.54, 2.05, 6.77], [-2.74, 0.66, 6.77], [-6.35, 2.66, 7.91], [-4.61, 2.66, 7.91], [-5.48, 4.17, 7.91], [-2.74, 4.74, 8.72], [-4.03, 4.0, 9.0], [-6.92, 4.0, 8.99], [-5.47, 1.49, 8.99], [-1.45, 2.32, 9.61], [-4.02, 2.32, 9.61], [-2.74, 0.1, 9.61], [-2.74, 1.58, 9.95], [-4.59, 3.67, 10.66], [-6.36, 3.67, 10.66], [-5.47, 2.14, 10.66], [-3.61, 4.24, 11.91], [-7.34, 4.24, 11.91], [-5.48, 1.01, 11.91], [-2.74, 1.58, 12.05], [-5.48, 3.16, 13.21], [-4.6, 0.5, 13.35], [-0.87, 0.5, 13.35], [-2.74, 3.74, 13.35], [-3.62, 1.07, 14.6], [-1.85, 1.07, 14.6], [-2.74, 2.6, 14.6], [-5.48, 3.16, 15.29], [-6.76, 2.42, 15.63], [-4.19, 2.42, 15.63], [-5.48, 4.64, 15.63], [-4.19, 0.74, 16.28], [-1.28, 0.74, 16.28], [-2.74, 3.26, 16.28], [-5.48, 0.0, 16.62], [-1.85, 2.09, 17.31], [-3.62, 2.09, 17.31], [-2.74, 0.56, 17.31], [-6.35, 2.66, 18.56], [-4.6, 2.66, 18.56], [-5.48, 4.17, 18.56], [-5.48, 0.0, 18.7], [-2.74, 1.58, 19.86], [-4.6, 3.66, 20.0], [-6.35, 3.66, 20.0], [-5.48, 2.16, 20.0], [-3.62, 4.24, 21.25], [-7.34, 4.24, 21.24], [-5.48, 1.01, 21.25], [-2.74, 1.58, 21.96], [-4.02, 0.84, 22.31], [-1.46, 0.84, 22.31], [-2.74, 3.07, 22.31], [-4.18, 3.91, 22.91], [-6.76, 3.91, 22.89], [-5.47, 1.67, 22.92], [-5.47, 3.16, 23.11], [-4.59, 0.51, 24.0], [-0.91, 0.5, 24.01], [-2.76, 3.71, 24.02], [-3.68, 1.03, 25.34], [-1.89, 1.08, 25.33], [-2.73, 2.56, 25.34], [-5.64, 3.39, 25.04], [-5.5, 0.01, 6.66], [-4.67, -2.69, 6.76], [-6.28, -2.69, 6.77], [-5.47, 5.4, 6.77], [-0.87, 2.66, 7.91], [-7.34, -2.08, 7.91], [-8.21, -0.57, 7.91], [-5.48, -0.0, 8.72], [-6.76, -0.74, 9.0], [-1.45, 4.0, 8.99], [-8.21, -3.25, 8.99], [-4.19, 7.06, 9.61], [-6.76, -2.42, 9.61], [-5.48, 4.84, 9.61], [-5.47, 6.32, 9.95], [-7.33, -1.07, 10.66], [-0.88, 3.67, 10.66], [-8.21, -2.6, 10.66], [-6.35, -0.5, 11.91], [-1.87, 4.24, 11.91], [-8.21, -3.74, 11.91], [-5.48, 6.32, 12.05], [-0.0, 3.16, 13.21], [-7.34, 5.25, 13.35], [-3.61, 5.25, 13.35], [-5.48, -1.01, 13.35], [-6.36, 5.81, 14.6], [-4.59, 5.81, 14.6], [-5.48, -2.14, 14.6], [-0.0, 3.16, 15.29], [-1.28, 2.42, 15.63], [-6.93, -2.32, 15.63], [-0.0, 4.64, 15.63], [-6.93, 5.48, 16.28], [-4.02, 5.48, 16.28], [-5.48, -1.48, 16.28], [-8.21, -4.74, 16.62], [-4.59, 6.83, 17.31], [-6.36, -2.65, 17.31], [-5.48, 5.3, 17.31], [-0.87, 2.66, 18.56], [-7.34, -2.08, 18.56], [-8.21, -0.57, 18.56], [-8.21, 4.74, 18.7], [-5.48, -3.16, 19.86], [-7.34, -1.08, 20.0], [-0.87, 3.66, 20.0], [-0.0, 2.16, 20.0], [-6.36, -0.51, 21.25], [-1.86, 4.23, 21.25], [-0.0, 1.01, 21.24], [-5.47, -3.16, 21.95], [-6.76, -3.9, 22.3], [-4.19, 5.58, 22.31], [-5.48, -1.68, 22.3], [-6.92, -0.83, 22.92], [-1.29, 3.91, 22.91], [-0.0, 1.67, 22.88], [-0.0, 3.16, 23.1], [-7.32, -4.2, 24.0], [-3.63, 5.28, 24.01], [-5.48, -1.03, 24.0], [-6.31, 5.82, 25.33], [-4.59, 5.82, 25.37], [-5.5, -2.07, 25.36], [-0.11, 2.88, 25.03], [-0.03, 0.01, 6.66], [-7.41, 2.05, 6.76], [-0.8, 6.79, 6.77], [-8.21, 0.66, 6.77], [-3.61, 7.4, 7.91], [-1.87, 7.4, 7.91], [-2.74, -0.57, 7.91], [-8.21, 4.74, 8.72], [-1.29, 8.74, 9.0], [-4.19, -0.74, 8.99], [-2.74, 6.23, 8.99], [-6.93, 2.32, 9.61], [-1.28, 7.06, 9.61], [-8.21, 0.1, 9.61], [-8.21, 1.58, 9.95], [-1.85, 8.41, 10.66], [-3.62, -1.07, 10.66], [-2.74, 6.89, 10.66], [-0.87, 8.98, 11.91], [-4.6, -0.5, 11.91], [-2.74, 5.75, 11.91], [-8.21, 1.58, 12.05], [-2.74, 7.9, 13.21], [-1.87, 5.25, 13.35], [-6.35, 0.5, 13.35], [-8.21, 3.74, 13.35], [-0.89, 5.81, 14.6], [-7.33, 1.07, 14.6], [-0.0, 7.35, 14.6], [-2.74, 7.9, 15.29], [-4.02, 7.16, 15.63], [-1.45, 7.16, 15.63], [-2.74, -0.1, 15.63], [-1.45, 5.48, 16.28], [-6.76, 0.74, 16.28], [-8.21, 3.26, 16.28], [-2.74, 4.74, 16.62], [-7.33, 2.09, 17.31], [-0.89, 6.83, 17.31], [-8.21, 0.56, 17.31], [-3.61, 7.4, 18.56], [-1.87, 7.4, 18.56], [-2.74, -0.57, 18.56], [-2.74, 4.74, 18.7], [-0.0, 6.32, 19.86], [-1.87, 8.41, 20.0], [-3.61, -1.08, 20.0], [-2.74, 6.9, 20.0], [-0.88, 8.98, 21.25], [-4.6, -0.51, 21.25], [-2.74, 5.75, 21.24], [-8.21, 1.58, 21.95], [-1.28, 5.58, 22.3], [-6.93, 0.84, 22.31], [-8.21, 3.06, 22.31], [-1.44, 8.65, 22.91], [-4.03, -0.83, 22.92], [-2.73, 6.41, 22.89], [-2.73, -1.58, 23.1], [-1.82, 5.25, 24.01], [-6.37, 0.51, 24.0], [-8.19, 3.7, 24.01], [-0.86, 5.86, 25.32], [-7.28, 1.01, 25.36], [-8.2, 2.6, 25.38], [-2.61, 7.63, 25.03], [-7.51, 1.18, 38.03], [-0.72, 8.29, 38.14], [-6.1, -1.17, 38.13], [-7.51, -1.19, 35.93], [-6.11, 1.24, 35.93], [-0.7, 5.87, 35.93], [-5.46, -0.01, 33.76], [-6.77, 2.36, 33.76], [-0.04, 4.74, 33.76], [-7.5, 1.18, 31.56], [-0.71, 8.35, 31.59], [-6.12, -1.24, 31.55], [-7.52, -1.19, 29.34], [-6.09, 1.19, 29.32], [-0.69, 5.85, 29.44], [-5.44, 0.01, 27.06], [-6.87, 2.4, 27.1], [-0.09, 4.74, 27.03], [-7.51, -3.56, 38.03], [-0.72, 3.54, 38.14], [-6.1, 3.57, 38.13], [-7.51, 3.55, 35.93], [-6.11, -3.51, 35.93], [-0.7, 1.12, 35.93], [-5.46, 4.74, 33.76], [-6.77, -2.38, 33.76], [-0.04, 0.0, 33.76], [-7.52, -3.56, 31.59], [-0.68, 3.6, 31.58], [-6.11, 3.5, 31.59], [-7.5, 3.51, 29.42], [-6.12, -3.48, 29.45], [-0.69, 1.12, 29.45], [-5.45, 4.75, 27.39], [-6.84, -2.48, 27.11], [-0.01, 0.03, 27.29], [-3.41, 3.55, 38.03], [-4.83, 5.91, 38.14], [-1.99, 1.2, 38.13], [-3.41, 1.18, 35.93], [-2.0, 3.61, 35.93], [-4.81, 3.5, 35.93], [-1.35, 2.37, 33.76], [-2.67, 4.73, 33.76], [-4.15, 2.37, 33.76], [-3.4, 3.55, 31.59], [-4.81, 5.98, 31.6], [-2.04, 1.13, 31.57], [-3.4, 1.18, 29.31], [-2.01, 3.62, 29.46], [-4.8, 3.46, 29.46], [-1.37, 2.36, 27.36], [-2.72, 4.69, 27.3], [-4.07, 2.44, 27.02], [-3.41, -1.19, 38.03], [-4.83, 1.17, 38.14], [-1.99, 5.94, 38.13], [-3.41, 5.92, 35.93], [-2.0, -1.13, 35.93], [-4.81, -1.25, 35.93], [-1.35, 7.11, 33.76], [-2.67, -0.01, 33.76], [-4.15, -2.37, 33.76], [-3.43, -1.18, 31.58], [-4.8, 1.23, 31.54], [-2.0, 5.88, 31.59], [-3.43, 5.96, 29.42], [-2.03, -1.12, 29.46], [-4.83, -1.21, 29.33], [-1.34, 7.11, 27.38], [-2.66, -0.02, 27.03], [-4.08, 7.06, 27.1]], "relaxed_positions_A": [[-2.76, 4.75, 6.66], [-1.93, 2.05, 6.76], [-3.54, 2.05, 6.77], [-2.74, 0.66, 6.77], [-6.35, 2.66, 7.91], [-4.61, 2.66, 7.91], [-5.48, 4.17, 7.91], [-2.74, 4.74, 8.72], [-4.03, 4.0, 9.0], [-6.92, 4.0, 8.99], [-5.47, 1.49, 8.99], [-1.45, 2.32, 9.61], [-4.02, 2.32, 9.61], [-2.74, 0.1, 9.61], [-2.74, 1.58, 9.95], [-4.59, 3.67, 10.66], [-6.36, 3.67, 10.66], [-5.47, 2.14, 10.66], [-3.61, 4.24, 11.91], [-7.34, 4.24, 11.91], [-5.48, 1.01, 11.91], [-2.74, 1.58, 12.05], [-5.48, 3.16, 13.21], [-4.6, 0.5, 13.35], [-0.87, 0.5, 13.35], [-2.74, 3.74, 13.35], [-3.62, 1.07, 14.6], [-1.85, 1.07, 14.6], [-2.74, 2.6, 14.6], [-5.48, 3.16, 15.29], [-6.76, 2.42, 15.63], [-4.19, 2.42, 15.63], [-5.48, 4.64, 15.63], [-4.19, 0.74, 16.28], [-1.28, 0.74, 16.28], [-2.74, 3.26, 16.28], [-5.48, 0.0, 16.62], [-1.85, 2.09, 17.31], [-3.62, 2.09, 17.31], [-2.74, 0.56, 17.31], [-6.35, 2.66, 18.56], [-4.6, 2.66, 18.56], [-5.48, 4.17, 18.56], [-5.48, 0.0, 18.7], [-2.74, 1.58, 19.86], [-4.6, 3.66, 20.0], [-6.35, 3.66, 20.0], [-5.48, 2.16, 20.0], [-3.62, 4.24, 21.25], [-7.34, 4.24, 21.24], [-5.48, 1.02, 21.26], [-2.74, 1.58, 21.96], [-4.02, 0.84, 22.3], [-1.46, 0.84, 22.3], [-2.74, 3.07, 22.31], [-4.18, 3.91, 22.91], [-6.76, 3.91, 22.89], [-5.48, 1.67, 22.92], [-5.47, 3.16, 23.1], [-4.59, 0.52, 23.99], [-0.91, 0.5, 24.02], [-2.75, 3.71, 24.03], [-3.66, 1.05, 25.3], [-1.89, 1.07, 25.36], [-2.75, 2.57, 25.36], [-5.62, 3.46, 25.02], [-5.5, 0.01, 6.66], [-4.67, -2.69, 6.76], [-6.28, -2.69, 6.77], [-5.47, 5.4, 6.77], [-0.87, 2.66, 7.91], [-7.34, -2.08, 7.91], [-8.21, -0.57, 7.91], [-5.48, -0.0, 8.72], [-6.76, -0.74, 9.0], [-1.45, 4.0, 8.99], [-8.21, -3.25, 8.99], [-4.19, 7.06, 9.61], [-6.76, -2.42, 9.61], [-5.48, 4.84, 9.61], [-5.47, 6.32, 9.95], [-7.33, -1.07, 10.66], [-0.88, 3.67, 10.66], [-8.21, -2.6, 10.66], [-6.35, -0.5, 11.91], [-1.87, 4.24, 11.91], [-8.21, -3.74, 11.91], [-5.48, 6.32, 12.05], [0.0, 3.16, 13.21], [-7.34, 5.25, 13.35], [-3.61, 5.25, 13.35], [-5.48, -1.01, 13.35], [-6.36, 5.81, 14.6], [-4.59, 5.81, 14.6], [-5.48, -2.14, 14.6], [0.0, 3.16, 15.29], [-1.28, 2.42, 15.63], [-6.93, -2.32, 15.63], [0.0, 4.64, 15.63], [-6.93, 5.48, 16.28], [-4.02, 5.48, 16.28], [-5.48, -1.48, 16.28], [-8.21, -4.74, 16.62], [-4.59, 6.83, 17.31], [-6.36, -2.65, 17.31], [-5.48, 5.3, 17.31], [-0.87, 2.66, 18.56], [-7.34, -2.08, 18.56], [-8.21, -0.57, 18.56], [-8.21, 4.74, 18.7], [-5.48, -3.16, 19.86], [-7.34, -1.08, 20.0], [-0.87, 3.66, 20.0], [0.0, 2.16, 20.0], [-6.36, -0.51, 21.26], [-1.86, 4.23, 21.25], [-0.01, 1.01, 21.25], [-5.48, -3.16, 21.95], [-6.76, -3.9, 22.28], [-4.19, 5.58, 22.29], [-5.48, -1.68, 22.3], [-6.93, -0.83, 22.92], [-1.29, 3.91, 22.92], [-0.0, 1.67, 22.89], [-0.0, 3.16, 23.1], [-7.31, -4.2, 24.0], [-3.64, 5.29, 24.0], [-5.48, -1.03, 24.0], [-6.31, 5.8, 25.35], [-4.58, 5.84, 25.38], [-5.51, -2.08, 25.36], [-0.12, 2.82, 25.01], [-0.03, 0.01, 6.66], [-7.41, 2.05, 6.76], [-0.8, 6.79, 6.77], [-8.21, 0.66, 6.77], [-3.61, 7.4, 7.91], [-1.87, 7.4, 7.91], [-2.74, -0.57, 7.91], [-8.21, 4.74, 8.72], [-1.29, 8.74, 9.0], [-4.19, -0.74, 8.99], [-2.74, 6.23, 8.99], [-6.93, 2.32, 9.61], [-1.28, 7.06, 9.61], [-8.21, 0.1, 9.61], [-8.21, 1.58, 9.95], [-1.85, 8.41, 10.66], [-3.62, -1.07, 10.66], [-2.74, 6.89, 10.66], [-0.87, 8.98, 11.91], [-4.6, -0.5, 11.91], [-2.74, 5.75, 11.91], [-8.21, 1.58, 12.05], [-2.74, 7.9, 13.21], [-1.87, 5.25, 13.35], [-6.35, 0.5, 13.35], [-8.21, 3.74, 13.35], [-0.89, 5.81, 14.6], [-7.33, 1.07, 14.6], [0.0, 7.35, 14.6], [-2.74, 7.9, 15.29], [-4.02, 7.16, 15.63], [-1.45, 7.16, 15.63], [-2.74, -0.1, 15.63], [-1.45, 5.48, 16.28], [-6.76, 0.74, 16.28], [-8.21, 3.26, 16.28], [-2.74, 4.74, 16.62], [-7.33, 2.09, 17.31], [-0.89, 6.83, 17.31], [-8.21, 0.56, 17.31], [-3.61, 7.4, 18.56], [-1.87, 7.4, 18.56], [-2.74, -0.57, 18.56], [-2.74, 4.74, 18.7], [0.0, 6.32, 19.86], [-1.87, 8.41, 20.0], [-3.61, -1.08, 20.0], [-2.74, 6.9, 20.0], [-0.88, 8.98, 21.25], [-4.6, -0.51, 21.26], [-2.74, 5.75, 21.24], [-8.21, 1.58, 21.95], [-1.28, 5.58, 22.29], [-6.93, 0.84, 22.3], [-8.21, 3.06, 22.29], [-1.45, 8.65, 22.91], [-4.03, -0.84, 22.92], [-2.74, 6.42, 22.88], [-2.74, -1.58, 23.11], [-1.82, 5.26, 24.0], [-6.37, 0.52, 24.0], [-8.19, 3.69, 24.0], [-0.87, 5.87, 25.34], [-7.3, 1.02, 25.37], [-8.18, 2.62, 25.38], [-2.57, 7.56, 25.02], [-7.49, 1.19, 38.07], [-0.69, 8.29, 38.18], [-6.08, -1.17, 38.18], [-7.49, -1.19, 35.97], [-6.09, 1.24, 35.97], [-0.68, 5.87, 35.97], [-5.44, -0.0, 33.8], [-6.75, 2.36, 33.8], [-0.02, 4.75, 33.8], [-7.47, 1.18, 31.6], [-0.68, 8.34, 31.6], [-6.09, -1.22, 31.56], [-7.49, -1.17, 29.34], [-6.07, 1.22, 29.34], [-0.68, 5.86, 29.45], [-5.45, -0.01, 27.14], [-6.83, 2.39, 27.08], [-0.12, 4.71, 27.02], [-7.49, -3.56, 38.07], [-0.69, 3.55, 38.18], [-6.08, 3.57, 38.18], [-7.49, 3.56, 35.97], [-6.09, -3.5, 35.97], [-0.68, 1.13, 35.97], [-5.44, 4.74, 33.8], [-6.75, -2.38, 33.8], [-0.02, 0.0, 33.8], [-7.5, -3.56, 31.62], [-0.67, 3.59, 31.58], [-6.09, 3.5, 31.61], [-7.48, 3.53, 29.42], [-6.09, -3.46, 29.46], [-0.65, 1.09, 29.43], [-5.43, 4.75, 27.39], [-6.85, -2.49, 27.11], [0.02, -0.02, 27.2], [-3.38, 3.56, 38.07], [-4.8, 5.92, 38.18], [-1.97, 1.2, 38.18], [-3.38, 1.18, 35.97], [-1.98, 3.61, 35.97], [-4.79, 3.5, 35.97], [-1.33, 2.37, 33.8], [-2.64, 4.74, 33.8], [-4.13, 2.37, 33.8], [-3.38, 3.56, 31.62], [-4.78, 5.98, 31.61], [-2.0, 1.14, 31.57], [-3.35, 1.2, 29.32], [-2.0, 3.66, 29.44], [-4.79, 3.46, 29.46], [-1.35, 2.36, 27.36], [-2.78, 4.66, 27.22], [-4.1, 2.4, 27.03], [-3.38, -1.18, 38.07], [-4.8, 1.18, 38.18], [-1.97, 5.95, 38.18], [-3.38, 5.93, 35.97], [-1.98, -1.13, 35.97], [-4.79, -1.24, 35.97], [-1.33, 7.11, 33.8], [-2.64, -0.01, 33.8], [-4.13, -2.37, 33.8], [-3.4, -1.18, 31.62], [-4.77, 1.22, 31.55], [-1.98, 5.88, 31.6], [-3.39, 5.96, 29.42], [-2.0, -1.1, 29.45], [-4.79, -1.23, 29.35], [-1.32, 7.11, 27.39], [-2.7, -0.06, 27.02], [-4.09, 7.07, 27.09]], "largest_force_eV_per_A": 0.055}, "notes_on_the_results": {"warnings": ["The slab of MgB₉N carries a field, by which its levels are put 0.23 eV lower at the interface than in its middle. The values are less sure for that.", "Alone, the slab of MgB₉N has states deep in its gap, as a face that isn't fully reconstructed does. Its bare levels, the dipole and the work may therefore be far from a real surface's, and so may the line-up where the crystals hardly bond."]}, "run_times": ["structure search with the learned potential PET-MAD and D3 (270 atoms): 686 s on 16 vCPUs (AMD EPYC).", "r²SCAN+rVV10 potentials and edges of a bulk crystal in our DFT code (22 atoms): 4 s on 16 vCPUs (AMD EPYC).", "HSE06 band edges of a bulk crystal in our DFT code (22 atoms): 10 s on 16 vCPUs (Intel Xeon).", "r²SCAN+rVV10 relaxation of a slab in our DFT code, 4 runs (72 to 270 atoms): 68 to 513 s each on 16 vCPUs (AMD EPYC, Intel Xeon).", "r²SCAN+rVV10 single point of a slab in our DFT code, 3 runs (72 to 270 atoms): 50 to 445 s each on 16 vCPUs (AMD EPYC, Intel Xeon)."]}